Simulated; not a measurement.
{"step": "Al(CH3CH(CH3)O)(N(CH3)2)* → Al(CH3CH(CH3)O)* + N(CH3)2*", "face": "Al₃Ti(110)", "method": "r²SCAN+rVV10 single points in two plane-wave PAW programs, our DFT code and VASP 6.6.1 (at 600 eV, mostly on its GW or hard potentials, with real-space projectors and from a rough start in RPBE), on a saddle and the minima on its two sides, as rev-vdW-DF2 made them from a learned potential's path. They share the slab of 84 atoms, the k-mesh and the smearing. Both values are without spin, so that they can be compared. rev-vdW-DF2 found no moment at the saddle, though r²SCAN may have a lower, magnetic state. The minima needn't be the lowest states of the reactants and products, and a star marks what is adsorbed. This tests the programs, and says nothing of the functional's own error.", "bonded": {"before": "Al to 4 Al and 1 Ti; O to 1 Al; N to 1 Al", "top": "Al to 4 Al and 1 Ti; N to 1 Al", "after": "Al to 4 Al and 1 Ti; N to 2 Al"}, "top_above_the_minimum_before_it_eV": {"our DFT code": 1.115, "VASP": 1.128, "difference": "0.013 eV, 1.2% of their mean size"}, "top_above_the_minimum_after_it_eV": {"our DFT code": 0.604, "VASP": 0.611, "difference": "0.007 eV, 1.2% of their mean size"}, "run_times": ["r²SCAN+rVV10 single point on a slab in our DFT code, with a search for lower electronic states, 3 runs (105 atoms): 142 to 253 s each on 16 vCPUs (AMD EPYC, Intel Xeon)."]}